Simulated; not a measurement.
{"material": "F-43m ZnS(110) on F-43m AlP(110)", "family": "junctions of semiconductors and insulators", "design": {"substrate": "AlP", "film": "ZnS", "fit": 1}, "method": "One abrupt interface between two stoichiometric slabs in vacuum, at 0 K, with the film strained to the substrate. Indices are on the axes of each space group's standard setting. Each crystal was relaxed beforehand in r²SCAN+rVV10 in VASP. The learned potential PET-MAD ranked its faces and endings, and with D3 chose the arrangement, and but for magnetic metals and some other magnets set the film's thinning and inner displacements and each slab's far face, which DFT holds as they are. r²SCAN+rVV10 in our DFT code (PAW, 480 eV, dipole correction) relaxed up to 6 Å on each side of the interface, and the same atoms of each slab alone, for up to three pairs of endings. The values are those of the pair with the highest work of separation less the cost of its two cuts, which is the potential's less what the bare slabs gain in DFT. Band edges are those of the unstrained bulk crystals in HSE06, plus any spin–orbit shift from r²SCAN in VASP, lined up by the atoms' potentials in each slab's middle, and followed to the interface along any field there.", "check_against_measurements": {"summary": "The valence offsets were compared with published measurements on 103 pairs, whatever face was measured, and the conduction offsets on 40, many of them derived from measured gaps. They were 0.91 and 0.93 eV off (root mean square). Half of the valence offsets were within 0.38 eV, but 19 missed by over 1 eV, and the worst by 3.9 eV. Sorted afterwards, those with a face that is said to be made neutral by a partly filled plane, or with a warning of a field, did no better than predicting no change, and those with a gap of over 6 eV were about 1.2 eV off. The work and the dipole are unchecked. About a fifth of the library was added after this comparison: most of its magnets, ordered alloys and semimetals, every crystal of over 24 atoms, and those with Pr, Nd or a noble gas.", "properties": {"valence offset": {"bar": "missed, with a mean error in a change of 0.92 eV, against a bar of 0.35 and 1.76 for predicting no change", "least_change_taken_as_resolved": "0.95 eV"}, "conduction offset": {"bar": "missed, with a mean error in a change of 0.70 eV, against a bar of 0.35 and 1.42 for predicting no change", "least_change_taken_as_resolved": "0.95 eV"}}}, "known_limit": "Our DFT code often warns that a k-mesh, which is shifted off Γ, lacks the crystal's symmetry. For 107 bulk crystals with that warning, the HSE06 gaps were within 0.1 eV of VASP's. Its effect on the slabs is untested.", "warnings": ["Nothing tests how far the two crystals would react in time, or whether this interface could be grown. Other faces, endings or oxygen contents can give very different values."], "substrate": {"formula": "AlP", "space_group": "F-43m", "lattice_lengths_A": [5.464, 5.464, 5.464], "face": "(110)", "cells_in_the_ending": 1, "outer_planes_before_relaxing": "AlP, AlP at 1.9 Å", "on_the_relaxed_bare_face": "each element's outermost atom lies at a depth of 0.0 Å for P and 0.6 Å for Al", "hse06_gap_eV": 2.27, "r2scan_rvv10_gap_without_spin_orbit_coupling_eV": 1.86, "spin_orbit_coupling_included": false, "bare_ionisation_energy_eV": 6.29, "bare_electron_affinity_eV": 4.02}, "film": {"formula": "ZnS", "space_group": "F-43m", "lattice_lengths_A": [5.37, 5.37, 5.37], "face": "(110)", "cells_in_the_ending": 1, "outer_planes_before_relaxing": "ZnS, ZnS at 1.9 Å", "on_the_relaxed_bare_face": "each element's outermost atom lies at a depth of 0.0 Å for S and 0.5 Å for Zn", "note": "The lattice lengths are the unstrained crystal's, and the bare levels the strained film's.", "hse06_gap_eV": 3.4, "r2scan_rvv10_gap_without_spin_orbit_coupling_eV": 2.7, "spin_orbit_coupling_included": true, "bare_ionisation_energy_eV": 6.77, "bare_electron_affinity_eV": 3.37}, "fit": "1 cell of ZnS(110) on 1 of AlP(110), with [1-10] along [1-10], in 21.1 Å² and 40 atoms; the film is strained by +1.7% and +1.7% in the plane and −1.2% along its normal", "values": {"valence_offset_eV": -0.64, "conduction_offset_eV": 0.5, "work_of_separation_J_per_m2": 1.86, "shortest_distance_across_A": 2.32, "interface_dipole_eV": -0.15, "alignment": "straddling (type I), with the lower conduction edge in AlP and the higher valence edge in AlP"}, "standard_errors": {}, "definitions": {"valence_offset_eV": "The film's valence edge less the substrate's.", "conduction_offset_eV": "The film's conduction edge less the substrate's.", "work_of_separation_J_per_m2": "The energy to part the interface into two relaxed slabs, with the film still strained.", "shortest_distance_across_A": "The shortest distance between an atom of the substrate and one of the film.", "interface_dipole_eV": "How far joining raises the film's levels against the substrate's, from where a common vacuum level puts them."}, "search": ["the learned potential PET-MAD, with D3's dispersion, relaxed 32 placings, and has a work of separation of 1.83 J/m² for this one", "AlP ends, before relaxing and in one cell of its face, in AlP, AlP at 1.9 Å", "ZnS ends, before relaxing and in one cell of its face, in ZnS, ZnS at 1.9 Å"], "other_endings": [], "bonding": "shortest distance across 2.32 Å (S–Al, the film's atom first); contacts within 1.17 times their covalent radii and 0.7 Å of both atoms' shortest: S–Al 4.7 per nm² at 2.32 Å, Zn–P 4.7 per nm² at 2.32 Å", "structure": {"cell_A": [[3.863, 0.0, 0.0], [0.0, 5.464, 0.0], [0.0, 0.0, 50.4]], "symbols": "Al P Al P Al P Al P Al P Al P Al P Al P Al P Al P Zn S Zn S Zn S Zn S Zn S Zn S Zn S Zn S Zn S Zn S", "substrate_atoms": 20, "positions_from_the_learned_potential_A": [[1.93, 2.33, 7.61], [3.86, 1.22, 7.0], [3.86, 0.0, 9.02], [1.93, 4.1, 9.12], [1.93, 2.72, 11.06], [0.0, 1.34, 11.02], [0.0, 0.0, 12.96], [1.93, 4.1, 12.96], [1.93, 2.73, 14.9], [0.0, 1.37, 14.9], [0.0, 0.0, 16.83], [1.93, 4.1, 16.83], [1.93, 2.73, 18.76], [0.0, 1.37, 18.76], [0.0, 5.46, 20.69], [1.93, 4.1, 20.68], [1.93, 2.74, 22.6], [0.0, 1.37, 22.62], [0.0, 5.41, 24.5], [1.93, 4.08, 24.53], [0.0, 4.9, 42.86], [1.93, 3.86, 43.4], [1.94, 2.55, 41.5], [0.0, 1.21, 41.42], [0.01, 5.28, 39.53], [1.94, 3.93, 39.57], [1.94, 2.55, 37.67], [0.01, 1.21, 37.67], [0.01, 5.28, 35.8], [1.94, 3.94, 35.8], [1.94, 2.55, 33.92], [0.01, 1.21, 33.92], [0.01, 5.28, 32.04], [1.94, 3.94, 32.04], [1.94, 2.55, 30.18], [0.0, 1.21, 30.16], [0.0, 5.27, 28.3], [1.93, 3.94, 28.31], [1.93, 2.65, 26.35], [0.0, 1.23, 26.43]], "relaxed_positions_A": [[1.93, 2.33, 7.61], [3.86, 1.22, 7.0], [3.86, 0.0, 9.02], [1.93, 4.1, 9.12], [1.93, 2.72, 11.06], [0.0, 1.34, 11.02], [0.0, 0.0, 12.96], [1.93, 4.1, 12.96], [1.93, 2.73, 14.9], [0.0, 1.37, 14.9], [0.0, 0.0, 16.83], [1.93, 4.1, 16.83], [1.93, 2.73, 18.76], [0.0, 1.37, 18.76], [0.0, 5.47, 20.7], [1.93, 4.1, 20.68], [1.93, 2.74, 22.62], [0.0, 1.37, 22.63], [0.0, 5.42, 24.52], [1.93, 4.08, 24.55], [-0.0, 4.9, 42.88], [1.93, 3.86, 43.42], [1.94, 2.55, 41.52], [0.0, 1.21, 41.44], [0.0, 5.27, 39.55], [1.94, 3.93, 39.59], [1.94, 2.55, 37.7], [0.0, 1.21, 37.7], [0.0, 5.28, 35.82], [1.94, 3.94, 35.82], [1.94, 2.55, 33.94], [0.0, 1.21, 33.94], [0.0, 5.28, 32.07], [1.94, 3.94, 32.07], [1.94, 2.54, 30.19], [0.0, 1.21, 30.19], [0.0, 5.27, 28.32], [1.93, 3.94, 28.33], [1.93, 2.65, 26.37], [0.0, 1.24, 26.45]], "largest_force_eV_per_A": 0.018}, "run_times": ["structure search with the learned potential PET-MAD and D3 (40 atoms): 133 s on 16 vCPUs (AMD EPYC).", "r²SCAN+rVV10 potentials and edges of a bulk crystal in our DFT code, 2 runs (2 atoms): 4 to 12 s each on 16 vCPUs (AMD EPYC).", "HSE06 band edges of a bulk crystal in our DFT code, 2 runs (2 atoms): 4 to 9 s each on 16 vCPUs (AMD EPYC, Intel Xeon).", "r²SCAN+rVV10 relaxation of a slab in our DFT code, 3 runs (20 to 40 atoms): 19 to 39 s each on 16 vCPUs (AMD EPYC, Intel Xeon).", "r²SCAN+rVV10 single point of a slab in our DFT code, 3 runs (20 to 40 atoms): 8 to 22 s each on 16 vCPUs (AMD EPYC, Intel Xeon)."]}